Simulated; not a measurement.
{"material": "Pm-3m SrTiO₃(110) on Fm-3m CaF₂(110)", "family": "junctions of semiconductors and insulators", "design": {"substrate": "CaF2", "film": "SrTiO3", "fit": 1}, "method": "One abrupt interface between two stoichiometric slabs in vacuum, at 0 K, with the film strained to the substrate. Indices are on the axes of each space group's standard setting. Each crystal was relaxed beforehand in r²SCAN+rVV10 in VASP. The learned potential PET-MAD ranked its faces and endings, and with D3 chose the arrangement, and but for magnetic metals and some other magnets set the film's thinning and inner displacements and each slab's far face, which DFT holds as they are. r²SCAN+rVV10 in our DFT code (PAW, 480 eV, dipole correction) relaxed up to 6 Å on each side of the interface, and the same atoms of each slab alone, for up to three pairs of endings. The values are those of the pair with the highest work of separation less the cost of its two cuts, which is the potential's less what the bare slabs gain in DFT. Band edges are those of the unstrained bulk crystals in HSE06, plus any spin–orbit shift from r²SCAN in VASP, lined up by the atoms' potentials in each slab's middle, and followed to the interface along any field there.", "check_against_measurements": {"summary": "The valence offsets were compared with published measurements on 103 pairs, whatever face was measured, and the conduction offsets on 40, many of them derived from measured gaps. They were 0.91 and 0.93 eV off (root mean square). Half of the valence offsets were within 0.38 eV, but 19 missed by over 1 eV, and the worst by 3.9 eV. Sorted afterwards, those with a face that is said to be made neutral by a partly filled plane, or with a warning of a field, did no better than predicting no change, and those with a gap of over 6 eV were about 1.2 eV off. The work and the dipole are unchecked. About a fifth of the library was added after this comparison: most of its magnets, ordered alloys and semimetals, every crystal of over 24 atoms, and those with Pr, Nd or a noble gas.", "properties": {"valence offset": {"bar": "missed, with a mean error in a change of 0.92 eV, against a bar of 0.35 and 1.76 for predicting no change", "least_change_taken_as_resolved": "0.95 eV"}, "conduction offset": {"bar": "missed, with a mean error in a change of 0.70 eV, against a bar of 0.35 and 1.42 for predicting no change", "least_change_taken_as_resolved": "0.95 eV"}}}, "known_limit": "Our DFT code often warns that a k-mesh, which is shifted off Γ, lacks the crystal's symmetry. For 107 bulk crystals with that warning, the HSE06 gaps were within 0.1 eV of VASP's. Its effect on the slabs is untested.", "warnings": ["Nothing tests how far the two crystals would react in time, or whether this interface could be grown. Other faces, endings or oxygen contents can give very different values."], "caution": "Some of these results are doubtful; see the notes after them.", "substrate": {"formula": "CaF2", "space_group": "Fm-3m", "lattice_lengths_A": [5.427, 5.427, 5.427], "face": "(110)", "cells_in_the_ending": 1, "outer_planes_before_relaxing": "CaF₂, CaF₂ at 1.9 Å", "on_the_relaxed_bare_face": "each element's outermost atom lies at a depth of 0.0 Å for F and 0.2 Å for Ca", "hse06_gap_eV": 9.49, "r2scan_rvv10_gap_without_spin_orbit_coupling_eV": 7.94, "spin_orbit_coupling_included": false, "bare_ionisation_energy_eV": 8.77, "bare_electron_affinity_eV": -0.72}, "film": {"formula": "SrTiO3", "space_group": "Pm-3m", "lattice_lengths_A": [3.902, 3.902, 3.902], "face": "(110)", "cells_in_the_ending": 1, "outer_planes_before_relaxing": "O, SrTiO at 1.4 Å, O₂ at 2.8 Å (the cut goes through a plane of O₂, and leaves it partly filled, with O)", "on_the_relaxed_bare_face": "each element's outermost atom lies at a depth of 0.0 Å for O, 1.0 Å for Ti and 1.1 Å for Sr", "note": "The lattice lengths are the unstrained crystal's, and the bare levels the strained film's.", "hse06_gap_eV": 3.34, "r2scan_rvv10_gap_without_spin_orbit_coupling_eV": 2.27, "spin_orbit_coupling_included": true, "bare_ionisation_energy_eV": 7.32, "bare_electron_affinity_eV": 3.99}, "fit": "1 cell of SrTiO₃(110) on 1 of CaF₂(110), with [001] along [1-10], in 20.8 Å² and 65 atoms; the film is strained by −1.7% and −1.7% in the plane and +1.1% along its normal", "values": {"valence_offset_eV": 3.13, "conduction_offset_eV": -3.03, "work_of_separation_J_per_m2": 0.94, "shortest_distance_across_A": 2.25, "interface_dipole_eV": 1.68, "alignment": "straddling (type I), with the lower conduction edge in SrTiO₃ and the higher valence edge in SrTiO₃"}, "standard_errors": {}, "definitions": {"valence_offset_eV": "The film's valence edge less the substrate's.", "conduction_offset_eV": "The film's conduction edge less the substrate's.", "work_of_separation_J_per_m2": "The energy to part the interface into two relaxed slabs, with the film still strained.", "shortest_distance_across_A": "The shortest distance between an atom of the substrate and one of the film.", "interface_dipole_eV": "How far joining raises the film's levels against the substrate's, from where a common vacuum level puts them."}, "search": ["the learned potential PET-MAD, with D3's dispersion, relaxed 32 placings, and has a work of separation of 1.10 J/m² for this one", "CaF₂ ends, before relaxing and in one cell of its face, in CaF₂, CaF₂ at 1.9 Å", "SrTiO₃ ends, before relaxing and in one cell of its face, in O, SrTiO at 1.4 Å, O₂ at 2.8 Å (the cut goes through a plane of O₂, and leaves it partly filled, with O)"], "other_endings": [], "bonding": "shortest distance across 2.25 Å (O–Ca, the film's atom first); contacts within 1.17 times their covalent radii and 0.7 Å of both atoms' shortest: O–Ca 4.8 per nm² at 2.25 Å, Sr–F 9.6 per nm² at 2.72–2.78 Å", "structure": {"cell_A": [[3.837, 0.0, 0.0], [0.0, 5.427, 0.0], [0.0, 0.0, 51.2]], "symbols": "Ca F F Ca F F Ca F F Ca F F Ca F F Ca F F Ca F F Ca F F Ca F F Ca F F O Sr Ti O O O Sr Ti O O O Sr Ti O O O Sr Ti O O O Sr Ti O O O Sr Ti O O O Sr Ti O O", "substrate_atoms": 30, "positions_from_the_learned_potential_A": [[1.92, 2.71, 6.71], [0.0, 4.0, 6.53], [0.0, 1.43, 6.52], [0.0, 5.43, 8.38], [1.92, 1.35, 8.48], [1.92, 4.08, 8.49], [1.92, 2.71, 10.4], [0.0, 4.07, 10.37], [0.0, 1.35, 10.37], [0.0, 0.0, 12.3], [1.92, 1.36, 12.3], [1.92, 4.07, 12.3], [1.92, 2.71, 14.22], [0.0, 4.07, 14.22], [0.0, 1.36, 14.22], [0.0, 0.0, 16.13], [1.92, 1.36, 16.13], [1.92, 4.07, 16.13], [1.92, 2.71, 18.05], [0.0, 4.07, 18.05], [0.0, 1.36, 18.05], [0.0, 5.42, 19.94], [1.92, 1.35, 20.01], [1.92, 4.07, 19.99], [1.92, 2.72, 21.92], [0.0, 4.06, 21.86], [0.0, 1.37, 21.94], [0.0, 5.39, 23.71], [1.92, 1.43, 24.08], [1.92, 4.11, 23.76], [0.01, 4.1, 44.68], [1.93, 2.99, 43.56], [0.01, 0.08, 43.66], [1.93, 0.52, 43.82], [0.01, 1.84, 42.3], [0.01, 4.57, 42.1], [1.93, 0.33, 40.78], [0.01, 3.01, 40.83], [1.93, 3.09, 40.82], [0.01, 4.43, 39.42], [0.01, 1.71, 39.42], [1.93, 3.07, 38.03], [0.01, 0.36, 38.03], [1.93, 0.36, 38.03], [0.01, 1.71, 36.63], [0.01, 4.43, 36.63], [1.93, 0.36, 35.24], [0.01, 3.07, 35.24], [1.93, 3.07, 35.24], [0.01, 4.43, 33.84], [0.01, 1.71, 33.84], [1.93, 3.07, 32.45], [0.01, 0.36, 32.45], [1.93, 0.36, 32.45], [0.01, 1.66, 30.95], [0.01, 4.37, 31.17], [1.92, 0.33, 29.84], [3.83, 3.04, 29.57], [1.93, 3.07, 29.72], [0.01, 4.77, 28.62], [0.01, 2.18, 27.91], [1.93, 3.07, 26.17], [0.01, 0.32, 27.15], [1.93, 0.6, 27.01], [0.01, 4.53, 25.8]], "relaxed_positions_A": [[1.92, 2.71, 6.71], [0.0, 4.0, 6.53], [0.0, 1.43, 6.52], [0.0, 5.43, 8.38], [1.92, 1.35, 8.48], [1.92, 4.08, 8.49], [1.92, 2.71, 10.4], [0.0, 4.07, 10.37], [0.0, 1.35, 10.37], [0.0, 0.0, 12.3], [1.92, 1.36, 12.3], [1.92, 4.07, 12.3], [1.92, 2.71, 14.22], [0.0, 4.07, 14.22], [0.0, 1.36, 14.22], [0.0, 0.0, 16.13], [1.92, 1.36, 16.13], [1.92, 4.07, 16.13], [1.92, 2.71, 18.05], [0.0, 4.07, 18.05], [0.0, 1.36, 18.05], [0.0, 5.42, 19.95], [1.92, 1.35, 19.98], [1.92, 4.06, 19.96], [1.92, 2.71, 21.93], [0.0, 4.05, 21.83], [0.0, 1.36, 21.9], [0.0, 5.39, 23.7], [1.92, 1.44, 24.03], [1.92, 4.12, 23.72], [0.01, 4.11, 44.67], [1.93, 3.0, 43.56], [0.01, 0.09, 43.65], [1.93, 0.53, 43.81], [0.01, 1.85, 42.29], [0.01, 4.58, 42.09], [1.93, 0.34, 40.77], [0.01, 3.02, 40.82], [1.93, 3.1, 40.81], [0.01, 4.44, 39.41], [0.01, 1.72, 39.41], [1.93, 3.08, 38.02], [0.01, 0.37, 38.02], [1.93, 0.37, 38.02], [0.01, 1.72, 36.62], [0.01, 4.44, 36.62], [1.93, 0.37, 35.23], [0.01, 3.08, 35.23], [1.93, 3.08, 35.23], [0.01, 4.44, 33.83], [0.01, 1.72, 33.83], [1.93, 3.08, 32.44], [0.01, 0.37, 32.44], [1.93, 0.37, 32.44], [0.01, 1.67, 30.93], [0.01, 4.38, 31.14], [1.92, 0.34, 29.83], [3.83, 3.06, 29.57], [1.93, 3.09, 29.69], [0.01, 4.79, 28.59], [0.01, 2.2, 27.88], [1.92, 3.11, 26.25], [0.01, 0.35, 27.13], [1.92, 0.61, 26.98], [0.0, 4.54, 25.78]], "largest_force_eV_per_A": 0.028}, "notes_on_the_results": {"warnings": ["SrTiO₃'s bare levels, and so the dipole, are those of its partly filled plane, and may be far from a real surface's. So may the line-up, where the crystals hardly bond."]}, "run_times": ["structure search with the learned potential PET-MAD and D3 (65 atoms): 145 s on 16 vCPUs (AMD EPYC).", "r²SCAN+rVV10 potentials and edges of a bulk crystal in our DFT code, 2 runs (3 to 5 atoms): 4 to 9 s each on 16 vCPUs (AMD EPYC, Intel Xeon).", "HSE06 band edges of a bulk crystal in our DFT code, 2 runs (3 to 5 atoms): 5 s each on 16 vCPUs (Intel Xeon).", "r²SCAN+rVV10 relaxation of a slab in our DFT code, 3 runs (30 to 65 atoms): 21 to 165 s each on 16 vCPUs (AMD EPYC).", "r²SCAN+rVV10 single point of a slab in our DFT code, 3 runs (30 to 65 atoms): 13 to 60 s each on 16 vCPUs (AMD EPYC)."]}